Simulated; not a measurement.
{"formula": "LaMg4Ag", "space_group": "P-62m", "property": "Bader charges", "method": {"name": "r²SCAN, with Bader's analysis of the density", "program": "our DFT code", "known_error": "In our tests on over 100 crystals, our DFT code's and VASP's mean charges of an element differed by 0.01 e in the median, and by about 0.3 e at most, in perchlorates, where our DFT code's match a calculation with all the electrons."}, "notes": ["Sites are numbered by element in the order of the structure's list, and are given only where an element's atoms differ by 0.05 e or more.", "A Bader charge is not an oxidation state: in a salt it's usually smaller, and in an alloy it also counts how the atoms share the space.", "Our own script averages the atoms' charges, and gives any maximum of the density on a bond between two like atoms of a non-metal or metalloid to those atoms.", "Electrons between the atoms, as in an electride, count as an atom's unless the density has a maximum there."], "values": {"mean_charges_e": {"La": 1.07, "Mg": 0.47, "Ag": -2.95}, "charges_of_unlike_sites_e": {"Mg1": 0.57, "Mg2": 0.38, "Mg3": 0.47, "Ag1": -3.89, "Ag2": -2.48}, "mean_basin_volumes_Å3": {"La": 28.5, "Mg": 18.3, "Ag": 45.1}}, "structure": {"cell": {"a": 10.4, "c": 4.693}, "sites": [["La", "3f", 0.4014, 0, 0], ["Mg", "3f", 0.7402, 0, 0], ["Mg", "3g", 0.1669, 0, 0.5], ["Mg", "6k", 0.1792, 0.7009, 0.5], ["Ag", "1a", 0, 0, 0], ["Ag", "2c", "1/3", "2/3", 0]], "relaxed_in": "r²SCAN", "starting_structure": "a guess, made by putting other elements into another crystal's structure, and relaxing or resizing it with learned potentials"}, "ground_state": {"method": "r²SCAN", "program": "our DFT code", "energy_above_hull_meV_per_atom": 0, "magnetic_order": "none"}, "run_times": {"this_property": ["Our DFT code, r²SCAN single point with Bader charges (18 atoms, 275 k-points): 31 s on 16 vCPUs (AMD EPYC)."]}}